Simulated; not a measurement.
{"material": "F-43m CdS(100) on C2/m Ga₂O₃(100)", "family": "junctions of semiconductors and insulators", "design": {"substrate": "Ga2O3", "film": "CdS F-43m", "fit": 1}, "method": "One abrupt interface between two stoichiometric slabs in vacuum, at 0 K, with the film strained to the substrate. Each crystal was relaxed beforehand in r²SCAN+rVV10 in VASP. The learned potential PET-MAD ranked its faces and endings, and with D3 chose the arrangement, and but for a ferromagnet set the film's thinning and inner displacements and each slab's far face, which DFT holds as they are. r²SCAN+rVV10 in our DFT code (PAW, 480 eV, dipole correction) relaxed up to 6 Å on each side of the interface, and the same atoms of each slab alone, for up to three pairs of endings. The values are those of the pair with the highest work of separation less what its two cuts cost in the potential. Band edges are those of the unstrained bulk crystals in HSE06, plus any spin–orbit shift from r²SCAN in VASP, lined up by the atoms' potentials in each slab's middle, and followed to the interface along any field there.", "check_against_measurements": {"summary": "The valence offsets were compared with published measurements on 103 pairs, whatever face was measured, and the conduction offsets on 40, many of them derived from measured gaps. They were 0.91 and 0.93 eV off (root mean square). Half of the valence offsets were within 0.38 eV, but 19 missed by over 1 eV, and the worst by 3.9 eV. Sorted afterwards, those with a face that is said to be made neutral by a partly filled plane, or with a warning of a field, did no better than predicting no change, and those with a gap of over 6 eV were about 1.2 eV off. The work and the dipole are unchecked. About a fifth of the library was added after this comparison: most of its magnets, ordered alloys and semimetals, every crystal of over 24 atoms, and those with Pr, Nd or a noble gas.", "properties": {"valence offset": {"bar": "missed, with a mean error in a change of 0.92 eV, against a bar of 0.35 and 1.76 for predicting no change", "least_change_taken_as_resolved": "0.95 eV"}, "conduction offset": {"bar": "missed, with a mean error in a change of 0.70 eV, against a bar of 0.35 and 1.42 for predicting no change", "least_change_taken_as_resolved": "0.95 eV"}}}, "known_limit": "Where a line on other endings gives only their values, their warnings weren't printed. Such an ending may have a field, charge in its bands, next to no gap or rearranged atoms, as about half of those in a test of junctions did. Our DFT code often warns that a k-mesh, which is shifted off Γ, lacks the crystal's symmetry. For 107 bulk crystals with that warning, the HSE06 gaps were within 0.1 eV of VASP's. Its effect on the slabs is untested.", "warnings": ["CdS's bare levels, and so the dipole, are those of its partly filled plane, and may be far from a real surface's.", "Nothing tests whether the two crystals would react, or whether this interface could be grown. Other faces, endings or oxygen contents can give very different values."], "substrate": {"formula": "Ga2O3", "space_group": "C2/m", "lattice_lengths_A": [12.235, 3.04, 5.807], "face": "(100)", "cells_in_the_ending": 1, "outer_planes_before_relaxing": "GaO₂, Ga at 1.0 Å, O₂ at 2.1 Å", "hse06_gap_eV": 4.17, "spin_orbit_coupling_included": true, "bare_ionisation_energy_eV": 8.14, "bare_electron_affinity_eV": 3.97}, "film": {"formula": "CdS", "space_group": "F-43m", "lattice_lengths_A": [5.862, 5.862, 5.862], "face": "(100)", "cells_in_the_ending": 2, "outer_planes_before_relaxing": "Cd, S₂ at 1.5 Å, Cd₂ at 2.9 Å", "hse06_gap_eV": 2.11, "spin_orbit_coupling_included": true, "bare_ionisation_energy_eV": 6.24, "bare_electron_affinity_eV": 4.13}, "fit": "2 cells of CdS(100) on 2 of Ga₂O₃(100), with [001] along [001], in 35.3 Å² and 112 atoms; the film is strained by +3.7% and −0.9% in the plane and −2.2% along its normal", "values": {"valence_offset_eV": 1.91, "conduction_offset_eV": -0.14, "work_of_separation_J_per_m2": 0.57, "shortest_distance_across_A": 2.32, "interface_dipole_eV": 0.01, "alignment": "between types I and II, as the two conduction edges are nearly level"}, "standard_errors": {}, "definitions": {"valence_offset_eV": "The film's valence edge less the substrate's.", "conduction_offset_eV": "The film's conduction edge less the substrate's.", "work_of_separation_J_per_m2": "The energy to part the interface into two relaxed slabs, with the film still strained.", "shortest_distance_across_A": "The shortest distance between an atom of the substrate and one of the film.", "interface_dipole_eV": "How far joining raises the film's levels against the substrate's, from where a common vacuum level puts them."}, "search": ["the learned potential PET-MAD, with D3's dispersion, relaxed 32 placings of 2 pairs of endings, and has a work of separation of 0.55 J/m² for this one", "Ga₂O₃ ends, before relaxing and in one cell of its face, in GaO₂, Ga at 1.0 Å, O₂ at 2.1 Å", "CdS(100) is made neutral by a partly filled outer plane, and ends, before relaxing and in 2 cells of its face, in Cd, S₂ at 1.5 Å, Cd₂ at 2.9 Å"], "other_endings": ["in the same DFT with CdS ending in S, Cd₂ at 1.5 Å, S₂ at 2.9 Å, which ranks 0.57 J/m² behind: valence offset −0.13 eV, conduction offset −2.19 eV, dipole −0.45 eV and work of separation 0.30 J/m²"], "bonding": "shortest distance across 2.32 Å (Cd–O, the film's atom first); contacts within 1.17 times their covalent radii and 0.7 Å of both atoms' shortest: Cd–O 2.8 per nm² at 2.32 Å", "structure": {"cell_A": [[0.0, 5.807, 0.0], [-6.079, 0.0, 0.0], [0.0, 0.0, 60.48]], "symbols": "O O Ga Ga O O Ga Ga O O O O Ga Ga O O Ga Ga O O O O Ga Ga O O Ga Ga O O O O Ga Ga O O Ga Ga O O O O Ga Ga O O Ga Ga O O O O Ga Ga O O Ga Ga O O O O Ga Ga O O Ga Ga O O O O Ga Ga O O Ga Ga O O Cd S S Cd Cd S S Cd Cd S S Cd Cd S S Cd Cd S S Cd Cd S S Cd Cd S S Cd Cd S S Cd", "substrate_atoms": 80, "positions_from_the_learned_potential_A": [[-1.52, 1.22, 7.83], [-1.52, 4.52, 7.85], [-3.04, 5.78, 8.11], [-1.52, 2.87, 8.71], [-3.04, 2.85, 9.77], [-3.04, 5.8, 10.0], [-1.52, 5.77, 11.01], [-0.0, 2.96, 11.72], [-1.52, 4.15, 11.86], [-1.52, 1.57, 11.93], [-3.04, 2.75, 13.74], [-0.0, 0.14, 13.83], [-1.52, 1.35, 13.91], [-3.04, 4.34, 14.72], [-1.52, 4.3, 15.76], [-1.52, 1.48, 15.84], [-3.04, 1.44, 16.88], [-1.52, 4.43, 17.69], [-3.04, 5.64, 17.77], [-3.04, 3.03, 17.86], [-1.52, 4.21, 19.69], [-1.52, 1.6, 19.77], [-3.04, 2.81, 19.85], [-1.52, 5.8, 20.66], [-3.04, 5.76, 21.7], [-3.04, 2.94, 21.78], [-1.52, 2.9, 22.82], [-0.0, 0.08, 23.63], [-1.52, 1.29, 23.71], [-1.52, 4.49, 23.8], [-3.03, 5.67, 25.62], [-0.01, 3.07, 25.7], [-1.52, 4.28, 25.8], [-3.01, 1.46, 26.55], [-1.53, 1.42, 27.62], [-1.51, 4.4, 27.76], [-3.05, 4.34, 28.76], [-1.49, 1.5, 29.58], [-3.06, 2.72, 29.68], [-3.07, 0.16, 29.73], [-4.56, 1.22, 7.83], [-4.56, 4.52, 7.85], [-0.0, 5.78, 8.11], [-4.56, 2.87, 8.71], [-0.0, 2.85, 9.77], [-0.0, 5.8, 10.0], [-4.56, 5.77, 11.01], [-3.04, 2.96, 11.72], [-4.56, 4.15, 11.86], [-4.56, 1.57, 11.93], [-6.08, 2.75, 13.74], [-3.04, 0.14, 13.83], [-4.56, 1.35, 13.91], [-6.08, 4.34, 14.72], [-4.56, 4.3, 15.76], [-4.56, 1.48, 15.84], [-6.08, 1.44, 16.88], [-4.56, 4.43, 17.69], [-6.08, 5.64, 17.77], [-6.08, 3.03, 17.86], [-4.56, 4.21, 19.69], [-4.56, 1.6, 19.77], [-6.08, 2.81, 19.85], [-4.56, 5.8, 20.66], [-6.08, 5.76, 21.7], [-6.08, 2.94, 21.78], [-4.56, 2.9, 22.82], [-3.04, 0.08, 23.63], [-4.56, 1.29, 23.71], [-4.56, 4.49, 23.8], [-0.01, 5.67, 25.63], [-3.03, 3.08, 25.71], [-4.56, 4.27, 25.79], [-0.02, 1.46, 26.56], [-4.55, 1.42, 27.54], [-4.57, 4.39, 27.74], [-6.07, 4.41, 28.81], [-4.59, 1.51, 29.41], [-6.07, 2.75, 29.64], [-6.04, 0.23, 29.72], [-0.1, 2.65, 52.65], [-1.76, 4.28, 52.47], [-4.51, 1.02, 52.47], [-3.14, 2.65, 51.04], [-0.1, 5.55, 50.98], [-4.66, 4.08, 49.56], [-1.62, 1.22, 49.56], [-0.1, 2.65, 48.14], [-3.14, 5.55, 48.14], [-1.62, 4.1, 46.7], [-4.66, 1.2, 46.7], [-3.14, 2.65, 45.27], [-0.1, 5.55, 45.27], [-4.66, 4.1, 43.84], [-1.62, 1.2, 43.84], [-0.1, 2.65, 42.4], [-3.14, 5.55, 42.4], [-1.62, 4.1, 40.97], [-4.66, 1.2, 40.97], [-3.14, 2.65, 39.54], [-0.1, 5.55, 39.54], [-4.66, 4.1, 38.1], [-1.62, 1.2, 38.1], [-0.1, 2.65, 36.67], [-3.14, 5.55, 36.67], [-1.61, 4.13, 35.26], [-4.66, 1.18, 35.26], [-3.14, 2.67, 33.85], [-0.08, 5.56, 33.75], [-4.82, 3.9, 32.43], [-1.48, 1.38, 32.34], [-3.15, 5.49, 31.99]], "relaxed_positions_A": [[-1.52, 1.22, 7.83], [-1.52, 4.52, 7.85], [-3.04, 5.78, 8.11], [-1.52, 2.87, 8.71], [-3.04, 2.85, 9.77], [-3.04, 5.8, 10.0], [-1.52, 5.77, 11.01], [-0.0, 2.96, 11.72], [-1.52, 4.15, 11.86], [-1.52, 1.57, 11.93], [-3.04, 2.75, 13.74], [0.0, 0.14, 13.83], [-1.52, 1.35, 13.91], [-3.04, 4.34, 14.72], [-1.52, 4.3, 15.76], [-1.52, 1.48, 15.84], [-3.04, 1.44, 16.88], [-1.52, 4.43, 17.69], [-3.04, 5.64, 17.77], [-3.04, 3.03, 17.86], [-1.52, 4.21, 19.69], [-1.52, 1.6, 19.77], [-3.04, 2.81, 19.85], [-1.52, 5.8, 20.66], [-3.04, 5.76, 21.7], [-3.04, 2.94, 21.78], [-1.52, 2.9, 22.82], [0.0, 0.08, 23.63], [-1.52, 1.29, 23.71], [-1.52, 4.49, 23.8], [-3.03, 5.66, 25.62], [-0.01, 3.07, 25.7], [-1.52, 4.28, 25.8], [-3.01, 1.46, 26.55], [-1.53, 1.42, 27.63], [-1.51, 4.4, 27.75], [-3.05, 4.34, 28.75], [-1.49, 1.5, 29.59], [-3.06, 2.71, 29.66], [-3.07, 0.15, 29.73], [-4.56, 1.22, 7.83], [-4.56, 4.52, 7.85], [-0.0, 5.78, 8.11], [-4.56, 2.87, 8.71], [-0.0, 2.85, 9.77], [-0.0, 5.8, 10.0], [-4.56, 5.77, 11.01], [-3.04, 2.96, 11.72], [-4.56, 4.15, 11.86], [-4.56, 1.57, 11.93], [-6.08, 2.75, 13.74], [-3.04, 0.14, 13.83], [-4.56, 1.35, 13.91], [-6.08, 4.34, 14.72], [-4.56, 4.3, 15.76], [-4.56, 1.48, 15.84], [-6.08, 1.44, 16.88], [-4.56, 4.43, 17.69], [-6.08, 5.64, 17.77], [-6.08, 3.03, 17.86], [-4.56, 4.21, 19.69], [-4.56, 1.6, 19.77], [-6.08, 2.81, 19.85], [-4.56, 5.8, 20.66], [-6.08, 5.76, 21.7], [-6.08, 2.94, 21.78], [-4.56, 2.9, 22.82], [-3.04, 0.08, 23.63], [-4.56, 1.29, 23.71], [-4.56, 4.49, 23.8], [-0.01, 5.67, 25.62], [-3.03, 3.08, 25.71], [-4.56, 4.27, 25.79], [-0.03, 1.46, 26.57], [-4.55, 1.42, 27.54], [-4.56, 4.39, 27.73], [-6.07, 4.41, 28.8], [-4.58, 1.51, 29.4], [-6.07, 2.75, 29.62], [-6.04, 0.22, 29.7], [-0.09, 2.65, 52.65], [-1.76, 4.28, 52.47], [-4.5, 1.03, 52.48], [-3.13, 2.65, 51.05], [-0.09, 5.56, 50.99], [-4.65, 4.09, 49.56], [-1.61, 1.22, 49.56], [-0.09, 2.66, 48.14], [-3.13, 5.56, 48.14], [-1.61, 4.11, 46.71], [-4.65, 1.2, 46.71], [-3.13, 2.66, 45.27], [-0.09, 5.56, 45.27], [-4.65, 4.11, 43.84], [-1.61, 1.2, 43.84], [-0.09, 2.66, 42.41], [-3.13, 5.56, 42.41], [-1.61, 4.11, 40.97], [-4.65, 1.2, 40.97], [-3.13, 2.66, 39.54], [-0.09, 5.56, 39.54], [-4.65, 4.11, 38.1], [-1.61, 1.2, 38.1], [-0.09, 2.66, 36.67], [-3.13, 5.56, 36.67], [-1.61, 4.14, 35.25], [-4.65, 1.18, 35.25], [-3.14, 2.67, 33.84], [-0.08, 5.56, 33.76], [-4.83, 3.89, 32.41], [-1.48, 1.38, 32.32], [-3.15, 5.5, 31.99]], "largest_force_eV_per_A": 0.075}, "run_times": ["structure search with the learned potential PET-MAD and D3 (112 atoms): 258 s on 16 vCPUs (AMD EPYC).", "r²SCAN+rVV10 potentials and edges of a bulk crystal in our DFT code, 2 runs (2 to 10 atoms): 6 to 13 s each on 16 vCPUs (AMD EPYC, Intel Xeon).", "HSE06 band edges of a bulk crystal in our DFT code, 2 runs (2 to 10 atoms): 7 to 10 s each on 16 vCPUs (AMD EPYC, Intel Xeon).", "r²SCAN+rVV10 relaxation of a slab in our DFT code, 5 runs (32 to 112 atoms): 32 to 725 s each on 16 vCPUs (AMD EPYC, Intel Xeon).", "r²SCAN+rVV10 single point of a slab in our DFT code, 5 runs (32 to 112 atoms): 49 to 248 s each on 16 vCPUs (AMD EPYC, Intel Xeon)."]}